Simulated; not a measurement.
{"material": "Fd-3m C(100) on F-43m ZnSe(100)", "family": "junctions of semiconductors and insulators", "design": {"substrate": "ZnSe", "film": "C", "fit": 1}, "method": "One abrupt interface between two stoichiometric slabs in vacuum, at 0 K, with the film strained to the substrate. Indices are on the axes of each space group's standard setting. Each crystal was relaxed beforehand in r²SCAN+rVV10 in VASP. The learned potential PET-MAD ranked its faces and endings, and with D3 chose the arrangement, and but for magnetic metals and some other magnets set the film's thinning and inner displacements and each slab's far face, which DFT holds as they are. r²SCAN+rVV10 in our DFT code (PAW, 480 eV, dipole correction) relaxed up to 6 Å on each side of the interface, and the same atoms of each slab alone, for up to three pairs of endings. The values are those of the pair with the highest work of separation less the cost of its two cuts, which is the potential's. A bare slab of diamond, Si, Ge or SiC is then run again, as a single point, from parallel and opposed spins on its atoms that lack a fourth neighbour. If that lowers it by over 0.02 J/m², the joined cell is run from the same start. The bare slab is also started with 2 µB on any atom that has only two neighbours, and relaxed from that. A cell that spin lowers by over 0.005 J/m², and leaves with a force of over 0.3 eV/Å, is relaxed again with it, and each cell's lowest state counts. That is done for the first pair of endings, and for any other that trails it by less than the first's bare slabs gain plus 0.15 J/m², and their ranking then counts each joined cell's gain too. Band edges are those of the unstrained bulk crystals in HSE06, plus any spin–orbit shift, lined up by the atoms' potentials in each slab's middle, and followed to the interface along any field there. The spin–orbit shifts of ZnSe are from r²SCAN in VASP.", "check_against_measurements": {"summary": "The valence offsets were compared with published measurements on 103 pairs, whatever face was measured, and the conduction offsets on 40, many of them derived from measured gaps. They were 0.91 and 0.93 eV off (root mean square). Half of the valence offsets were within 0.38 eV, but 19 missed by over 1 eV, and the worst by 3.9 eV. Sorted afterwards, those with a face that is said to be made neutral by a partly filled plane, or with a warning of a field, did no better than predicting no change, and those with a gap of over 6 eV were about 1.2 eV off. The work and the dipole are unchecked. About a fifth of the library was added after this comparison: most of its magnets, ordered alloys and semimetals, every crystal of over 24 atoms, and those with Pr, Nd or a noble gas.", "properties": {"valence offset": {"bar": "missed, with a mean error in a change of 0.92 eV, against a bar of 0.35 and 1.76 for predicting no change", "least_change_taken_as_resolved": "0.95 eV"}, "conduction offset": {"bar": "missed, with a mean error in a change of 0.70 eV, against a bar of 0.35 and 1.42 for predicting no change", "least_change_taken_as_resolved": "0.95 eV"}}}, "known_limit": "Our DFT code often warns that a k-mesh, which is shifted off Γ, lacks the crystal's symmetry. For 107 bulk crystals with that warning, the HSE06 gaps were within 0.1 eV of VASP's. Its effect on the slabs is untested.", "warnings": ["Nothing tests how far the two crystals would react in time, or whether this interface could be grown. Other faces, endings or oxygen contents can give very different values."], "caution": "Some of these results are doubtful; see the notes after them.", "substrate": {"formula": "ZnSe", "space_group": "F-43m", "lattice_lengths_A": [5.645, 5.645, 5.645], "face": "(100)", "cells_in_the_ending": 2, "outer_planes_before_relaxing": "Se, Zn₂ at 1.4 Å, Se₂ at 2.8 Å", "on_the_relaxed_bare_face": "each element's outermost atom lies at a depth of 0.0 Å for Se and 1.7 Å for Zn", "hse06_gap_eV": 2.34, "r2scan_rvv10_gap_without_spin_orbit_coupling_eV": 1.87, "spin_orbit_coupling_included": true, "bare_ionisation_energy_eV": null, "bare_electron_affinity_eV": null}, "film": {"formula": "C", "space_group": "Fd-3m", "lattice_lengths_A": [3.559, 3.559, 3.559], "face": "(100)", "cells_in_the_ending": 1, "outer_planes_before_relaxing": "C, C at 0.9 Å, C at 1.8 Å, C at 2.7 Å", "note": "The lattice lengths are the unstrained crystal's, and the bare levels the strained film's.", "hse06_gap_eV": 5.3, "r2scan_rvv10_gap_without_spin_orbit_coupling_eV": 4.34, "spin_orbit_coupling_included": false, "bare_ionisation_energy_eV": 6.52, "bare_electron_affinity_eV": 1.22}, "fit": "5 cells of C(100) on 2 of ZnSe(100), with [031] along [001], in 31.9 Å² and 118 atoms; the film is strained by +0.3% and +0.3% in the plane and +0.0% along its normal", "values": {"valence_offset_eV": -0.09, "conduction_offset_eV": 2.87, "work_of_separation_J_per_m2": null, "shortest_distance_across_A": 1.93, "interface_dipole_eV": null, "alignment": "between types I and II, as the two valence edges are nearly level"}, "standard_errors": {}, "definitions": {"valence_offset_eV": "The film's valence edge less the substrate's.", "conduction_offset_eV": "The film's conduction edge less the substrate's.", "work_of_separation_J_per_m2": "The energy to part the interface into two relaxed slabs, with the film still strained.", "shortest_distance_across_A": "The shortest distance between an atom of the substrate and one of the film.", "interface_dipole_eV": "How far joining raises the film's levels against the substrate's, from where a common vacuum level puts them."}, "search": ["ZnSe(100) is made neutral by a partly filled outer plane, and ends, before relaxing and in 2 cells of its face, in Se, Zn₂ at 1.4 Å, Se₂ at 2.8 Å", "C ends, before relaxing and in one cell of its face, in C, C at 0.9 Å, C at 1.8 Å, C at 2.7 Å", "the far face of C, away from the interface, is capped with hydrogen, which the count of atoms includes"], "other_endings": [], "bonding": "shortest distance across 1.93 Å (C–Se, the film's atom first); contacts within 1.17 times their covalent radii and 0.7 Å of both atoms' shortest: C–Se 6.3 per nm² at 1.93–2.03 Å, C–Zn 6.3 per nm² at 2.04–2.05 Å", "structure": {"cell_A": [[3.991, 3.991, 0.0], [-3.991, 3.991, 0.0], [0.0, 0.0, 48.0]], "symbols": "Se Zn Zn Se Se Zn Zn Se Se Zn Zn Se Se Zn Zn Se Se Zn Zn Se Se Zn Zn Se Se Zn Zn Se C C C C C C C C C C C C C C C C H H C C C C C C C C C C C C C C C C H H C C C C C C C C C C C C C C C C H H C C C C C C C C C C C C C C C C H H C C C C C C C C C C C C C C C C H H", "substrate_atoms": 28, "positions_from_the_learned_potential_A": [[-0.01, 1.99, 6.58], [-0.0, 0.49, 8.31], [-0.0, 3.5, 8.31], [1.99, 3.99, 9.63], [-2.0, 3.99, 9.63], [-1.97, 5.99, 11.06], [1.98, 5.99, 11.06], [-0.0, 2.0, 12.46], [-0.0, 5.99, 12.46], [0.0, 0.0, 13.87], [0.0, 3.99, 13.87], [2.0, 3.99, 15.29], [-2.0, 3.99, 15.29], [2.0, 2.0, 16.7], [-2.0, 2.0, 16.7], [0.0, 2.0, 18.11], [0.0, 5.99, 18.11], [0.0, 0.0, 19.52], [0.0, 3.99, 19.52], [2.0, 3.97, 20.96], [-2.0, 4.02, 20.9], [-1.95, 5.94, 22.38], [-2.02, 2.05, 22.28], [-0.05, 1.98, 23.72], [0.06, 6.01, 23.78], [3.54, 4.06, 25.28], [0.33, 3.93, 25.16], [-1.99, 4.28, 25.85], [-1.08, 6.68, 40.4], [1.67, 2.94, 39.57], [1.27, 1.75, 38.67], [-1.52, 5.34, 37.79], [-1.12, 6.54, 36.9], [1.67, 2.95, 36.01], [1.27, 1.75, 35.12], [-1.52, 5.34, 34.23], [-1.12, 6.54, 33.34], [1.67, 2.95, 32.46], [1.27, 1.75, 31.57], [-1.53, 5.34, 30.69], [-1.1, 6.53, 29.82], [1.69, 2.95, 29.0], [1.28, 1.84, 28.03], [-1.41, 5.71, 27.23], [3.23, 3.64, 40.65], [-1.2, 6.3, 41.42], [1.32, 5.88, 40.4], [0.07, 6.13, 39.57], [-0.33, 4.94, 38.67], [0.87, 4.54, 37.79], [1.27, 5.74, 36.9], [0.07, 6.14, 36.01], [-0.33, 4.94, 35.12], [0.87, 4.54, 34.23], [1.27, 5.74, 33.34], [0.07, 6.14, 32.46], [-0.33, 4.94, 31.57], [0.88, 4.55, 30.69], [1.3, 5.73, 29.77], [0.13, 6.1, 28.92], [-0.34, 4.93, 28.03], [0.71, 4.07, 27.23], [-2.36, 2.84, 40.65], [1.2, 5.5, 41.42], [-1.88, 4.28, 40.4], [-3.12, 4.54, 39.57], [0.47, 7.33, 38.67], [-2.32, 2.95, 37.79], [-1.92, 4.14, 36.9], [-3.12, 4.54, 36.01], [0.47, 7.34, 35.12], [-2.32, 2.95, 34.23], [-1.92, 4.14, 33.34], [-3.12, 4.54, 32.46], [0.47, 7.34, 31.57], [-2.33, 2.94, 30.67], [-1.96, 4.15, 29.79], [-3.15, 4.56, 28.84], [0.46, 7.25, 27.94], [-2.31, 2.98, 27.13], [-1.56, 5.24, 40.65], [-2.0, 3.9, 41.42], [0.52, 3.49, 40.4], [-0.73, 3.74, 39.57], [-1.12, 2.54, 38.67], [0.07, 2.15, 37.79], [0.47, 3.34, 36.9], [-0.73, 3.74, 36.01], [-1.12, 2.55, 35.12], [0.07, 2.15, 34.23], [0.47, 3.34, 33.34], [-0.73, 3.74, 32.46], [-1.12, 2.55, 31.57], [0.06, 2.15, 30.67], [0.46, 3.36, 29.82], [-0.79, 3.78, 28.95], [-1.13, 2.58, 27.95], [0.24, 2.66, 27.32], [0.84, 4.44, 40.65], [0.4, 3.1, 41.42], [-0.28, 1.09, 40.4], [2.47, 5.34, 39.57], [2.07, 4.14, 38.67], [3.27, 3.74, 37.79], [-0.33, 0.95, 36.9], [2.47, 5.34, 36.01], [2.07, 4.14, 35.12], [3.27, 3.74, 34.23], [-0.33, 0.95, 33.34], [2.47, 5.34, 32.46], [2.07, 4.14, 31.57], [3.28, 3.74, 30.68], [-0.33, 0.95, 29.75], [2.48, 5.32, 28.82], [2.05, 4.04, 27.98], [3.12, 3.3, 27.12], [0.04, 2.05, 40.65], [-0.4, 0.71, 41.42]], "relaxed_positions_A": [[-0.01, 1.99, 6.58], [-0.0, 0.49, 8.31], [-0.0, 3.5, 8.31], [1.99, 3.99, 9.63], [-2.0, 3.99, 9.63], [-1.97, 5.99, 11.06], [1.98, 5.99, 11.06], [0.0, 2.0, 12.46], [0.0, 5.99, 12.46], [0.0, 0.0, 13.87], [0.0, 3.99, 13.87], [2.0, 3.99, 15.29], [-2.0, 3.99, 15.29], [2.0, 2.0, 16.7], [-2.0, 2.0, 16.7], [0.0, 2.0, 18.11], [0.0, 5.99, 18.11], [0.0, 0.0, 19.52], [0.0, 3.99, 19.52], [1.99, 3.98, 20.96], [-1.99, 4.02, 20.89], [-2.01, 5.94, 22.38], [-1.96, 2.05, 22.29], [-0.04, 2.0, 23.79], [0.05, 6.04, 23.72], [3.52, 3.97, 25.3], [0.47, 4.09, 25.17], [-1.98, 4.2, 25.83], [-1.1, 6.52, 40.43], [1.65, 2.78, 39.6], [1.25, 1.59, 38.7], [-1.54, 5.18, 37.82], [-1.14, 6.38, 36.93], [1.65, 2.79, 36.04], [1.25, 1.59, 35.15], [-1.54, 5.18, 34.26], [-1.14, 6.38, 33.37], [1.65, 2.79, 32.48], [1.25, 1.59, 31.59], [-1.54, 5.19, 30.72], [-1.12, 6.38, 29.84], [1.66, 2.8, 29.01], [1.27, 1.67, 28.06], [-1.44, 5.54, 27.25], [3.21, 3.49, 40.68], [-1.22, 6.14, 41.44], [1.3, 5.72, 40.43], [0.05, 5.98, 39.6], [-0.35, 4.78, 38.7], [0.85, 4.39, 37.82], [1.25, 5.58, 36.93], [0.05, 5.98, 36.04], [-0.35, 4.79, 35.15], [0.85, 4.39, 34.26], [1.25, 5.58, 33.37], [0.05, 5.98, 32.48], [-0.35, 4.79, 31.59], [0.86, 4.39, 30.71], [1.28, 5.57, 29.8], [0.11, 5.95, 28.93], [-0.35, 4.77, 28.04], [0.71, 3.95, 27.19], [-2.38, 2.69, 40.68], [1.18, 5.34, 41.44], [-1.89, 4.13, 40.43], [-3.14, 4.38, 39.6], [0.45, 7.18, 38.7], [-2.34, 2.79, 37.82], [-1.94, 3.99, 36.93], [-3.14, 4.39, 36.04], [0.45, 7.18, 35.15], [-2.34, 2.79, 34.26], [-1.94, 3.99, 33.37], [-3.14, 4.39, 32.48], [0.45, 7.18, 31.59], [-2.34, 2.79, 30.7], [-1.97, 4.0, 29.82], [-3.16, 4.4, 28.87], [0.44, 7.11, 27.97], [-2.3, 2.87, 27.18], [-1.58, 5.08, 40.68], [-2.02, 3.75, 41.44], [0.5, 3.33, 40.43], [-0.74, 3.58, 39.6], [-1.14, 2.39, 38.7], [0.05, 1.99, 37.82], [0.45, 3.19, 36.93], [-0.74, 3.59, 36.04], [-1.14, 2.39, 35.15], [0.05, 1.99, 34.26], [0.45, 3.19, 33.37], [-0.74, 3.59, 32.48], [-1.14, 2.39, 31.59], [0.04, 1.99, 30.7], [0.44, 3.2, 29.85], [-0.79, 3.63, 28.97], [-1.14, 2.43, 28.0], [0.21, 2.46, 27.32], [0.82, 4.29, 40.68], [0.38, 2.95, 41.44], [-0.3, 0.93, 40.43], [2.45, 5.18, 39.6], [2.05, 3.98, 38.7], [3.25, 3.59, 37.82], [-0.35, 0.79, 36.93], [2.45, 5.18, 36.04], [2.05, 3.99, 35.15], [3.25, 3.59, 34.26], [-0.35, 0.79, 33.37], [2.45, 5.18, 32.48], [2.05, 3.99, 31.59], [3.26, 3.59, 30.7], [-0.35, 0.79, 29.77], [2.46, 5.16, 28.84], [2.03, 3.89, 27.99], [3.11, 3.16, 27.14], [0.02, 1.89, 40.68], [-0.42, 0.55, 41.44]], "largest_force_eV_per_A": 0.176}, "spins_of_the_dangling_bonds": ["from a start with 2 µB on any atom with only two neighbours, and in our DFT code's spheres, the 5 atoms with dangling bonds on C's joining face keep 0.16 to 0.64 µB, of both signs, when it's bare, and 0.02 to 0.34 µB in the joined cell, which started with parallel spins", "spin on the dangling bonds of its joining face lowers C's bare slab by 0.17 J/m², once it's relaxed again", "starting the dangling bonds with spin lowers the joined cell by 0.24 J/m², once it's relaxed again"], "notes_on_the_results": {"warnings": ["ZnSe's bare levels, and so the dipole, are those of its partly filled plane, and may be far from a real surface's. So may the line-up, where the crystals hardly bond.", "Alone, the slab of C has states deep in its gap, as a face that isn't fully reconstructed does. Its bare levels, the dipole and the work may therefore be far from a real surface's, and so may the line-up where the crystals hardly bond.", "The dangling bonds' spins were started only in the collinear ways that the method names, on structures that were found without them. r²SCAN often favours magnetism too much, and the real face may have none.", "The bare face of C has an atom with only two neighbours. Such an atom's two spins can lie parallel or paired at nearly the same energy, with quite different levels.", "DFT also relaxed another pair of endings, which ranked 0.45 J/m² behind before those spins were tried. That is more than the spins are likely to make up, so it wasn't run with them, and its values aren't given."], "why_null": "Values of bare_ionisation_energy_eV, bare_electron_affinity_eV, work_of_separation_J_per_m2 and interface_dipole_eV that aren't known to be sound are left out."}, "run_times": ["structure search with the learned potential PET-MAD and D3 (118 atoms): 535 s on 16 vCPUs (AMD EPYC).", "r²SCAN+rVV10 potentials and edges of a bulk crystal in our DFT code, 2 runs (2 atoms): 5 to 7 s each on 16 vCPUs (AMD EPYC, Intel Xeon).", "HSE06 band edges of a bulk crystal in our DFT code, 2 runs (2 atoms): 4 to 6 s each on 16 vCPUs (AMD EPYC).", "r²SCAN+rVV10 relaxation of a slab in our DFT code, 7 runs (28 to 118 atoms): 17 to 1,010 s each on 16 vCPUs (AMD EPYC, Intel Xeon).", "r²SCAN+rVV10 single point of a slab in our DFT code, 5 runs (28 to 118 atoms): 12 to 128 s each on 16 vCPUs (AMD EPYC, Intel Xeon).", "r²SCAN+rVV10 single point of a slab, from further starts of its spins, in our DFT code, 7 runs (90 to 118 atoms): 44 to 488 s each on 16 vCPUs (Intel Xeon).", "r²SCAN+rVV10 relaxation of a slab, from further starts of its spins, in our DFT code, 6 runs (90 to 118 atoms): 773 to 3,800 s each on 16 vCPUs (Intel Xeon).", "HSE06 band edges of ZnSe, at listed points and over the zone, in our DFT code (2 atoms): 10 s on 16 vCPUs (Intel Xeon).", "HSE06 band edges of C, at listed points and over the zone, in our DFT code (2 atoms): 6 s on 16 vCPUs (AMD EPYC)."]}